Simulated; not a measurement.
{"material": "Pm-3n Mo₃Ga(100) on P4₂/mmc PtS(101)", "family": "metals on semiconductors and insulators", "design": {"substrate": "PtS", "film": "Mo3Ga", "fit": 1}, "method": "One abrupt interface between two stoichiometric slabs in vacuum, at 0 K, with the film strained to the substrate. Indices are on the axes of each space group's standard setting. Each crystal was relaxed beforehand in r²SCAN+rVV10 in VASP. The learned potential PET-MAD ranked its faces and endings, and with D3 chose the arrangement, and but for magnetic metals and some other magnets set the film's thinning and inner displacements and each slab's far face, which DFT holds as they are. r²SCAN+rVV10 in our DFT code (PAW, 480 eV, dipole correction) relaxed up to 6 Å on each side of the interface, and the same atoms of each slab alone, for up to three pairs of endings. The values are those of the pair with the highest work of separation less the cost of its two cuts, which is the potential's less what the bare slabs gain in DFT. Band edges are those of the unstrained bulk crystals in HSE06, plus any spin–orbit shift from r²SCAN in VASP, lined up by the atoms' potentials in each slab's middle, and followed to the interface along any field there.", "check_against_measurements": {"summary": "The barriers were compared with published measurements on 249 pairs, whatever face was measured and with a pair's two barriers related by its measured gap, and were 0.45 eV off for electrons and 0.53 for holes (root mean square), with the largest misses on wide gaps. Their differences between two substrates under one metal beat predicting none, though for electrons only narrowly without the gaps of over 5 eV, but those between two metals on one substrate didn't: they were 0.44 eV off against 0.38, though 70% of those measured at 0.2 eV or more had the right sign. The works were compared with those of 62 pairs, mostly from liquid drops on ceramics or glass and then raised by 28% (the median by which the solid metals' calculated surface energies exceed their liquids' measured surface tensions), and were 0.76 J/m² too high on average, most of all on nitrides, SiC and diamond, and their differences were worse than predicting none (1.04 against 0.54 J/m²). The dipole is unchecked. Where two metals' barriers were calculated to differ by 0.65 eV or more, the measured difference was typically a third of that, so a ranking of metals is the calculation's, and may not hold in real contacts. The 25 electron barriers that were calculated at 0.6 eV or less, with 1.5 eV or more for holes, were 0.5 eV too low on average. About a fifth of the library was added after this comparison: most of its magnets, ordered alloys and semimetals, every crystal of over 24 atoms, and those with Pr, Nd or a noble gas. Eleven electron barriers with those metals, seven of them Cr's, were then 0.77 eV off, or 0.43 without Cr on BN, which was 2.2 eV too low. Three more were stopped unfinished.", "properties": {"electron barrier": {"bar": "missed, with an error in a change of substrate of 0.63 eV, against a bar of 0.40 and 1.31 for predicting no change", "least_change_taken_as_resolved": "0.65 eV"}, "hole barrier": {"bar": "missed, with an error in a change of substrate of 0.80 eV, against a bar of 0.40 and 1.71 for predicting no change", "least_change_taken_as_resolved": "0.8 eV"}}, "failed": {"a barrier's change between two metals on one substrate": "an error of 0.44 eV, against a bar of 0.40 and 0.38 for predicting no change", "work of separation": "an error in a change of 1.04 J/m², against a bar of 0.45 and 0.54 for predicting no change"}}, "known_limit": "Against measurements of liquid metals on crystals with a gap, this method's works of separation did worse than predicting no change. They are those of ideal, clean faces, and can be many times the measured ones, above all on diamond, SiC and nitrides.", "warnings": ["Nothing tests how far the two crystals would react in time, or whether this interface could be grown. Other faces, endings or oxygen contents can give very different values."], "substrate": {"formula": "PtS", "space_group": "P4_2/mmc", "lattice_lengths_A": [3.476, 3.476, 6.121], "face": "(101)", "cells_in_the_ending": 1, "outer_planes_before_relaxing": "S, Pt₂ at 0.8 Å, S at 1.5 Å", "on_the_relaxed_bare_face": "each element's outermost atom lies at a depth of 0.0 Å for S and 0.8 Å for Pt", "hse06_gap_eV": 1.57, "r2scan_rvv10_gap_without_spin_orbit_coupling_eV": 0.8, "spin_orbit_coupling_included": true, "bare_ionisation_energy_eV": 6.04, "bare_electron_affinity_eV": 4.47}, "film": {"formula": "Mo3Ga", "space_group": "Pm-3n", "lattice_lengths_A": [4.935, 4.935, 4.935], "face": "(100)", "cells_in_the_ending": 1, "outer_planes_before_relaxing": "Mo, Mo₂Ga at 1.2 Å, Mo at 2.5 Å", "on_the_relaxed_bare_face": "each element's outermost atom lies at a depth of 0.0 Å for Mo and 1.0 Å for Ga", "note": "The lattice lengths are the unstrained crystal's, and the bare levels the strained film's.", "bare_work_function_eV": 3.94}, "fit": "2 cells of Mo₃Ga(100) on 2 of PtS(101), with [01-1] along [010], in 48.9 Å² and 104 atoms; the film is strained by +0.9% and −0.4% in the plane and +0.1% along its normal", "values": {"electron_barrier_eV": 0.68, "hole_barrier_eV": 0.89, "work_of_separation_J_per_m2": 2.79, "shortest_distance_across_A": 2.26, "interface_dipole_eV": -1.21}, "standard_errors": {}, "definitions": {"electron_barrier_eV": "The substrate's conduction edge less the Fermi level.", "hole_barrier_eV": "The Fermi level less the substrate's valence edge.", "work_of_separation_J_per_m2": "The energy to part the interface into two relaxed slabs, with the film still strained.", "shortest_distance_across_A": "The shortest distance between an atom of the substrate and one of the film.", "interface_dipole_eV": "How far joining raises the film's levels against the substrate's, from where a common vacuum level puts them."}, "search": ["the learned potential PET-MAD, with D3's dispersion, relaxed 32 placings of 2 pairs of endings, and has a work of separation of 3.12 J/m² for this one", "PtS ends, before relaxing and in one cell of its face, in S, Pt₂ at 0.8 Å, S at 1.5 Å", "Mo₃Ga ends, before relaxing and in one cell of its face, in Mo, Mo₂Ga at 1.2 Å, Mo at 2.5 Å"], "other_endings": ["in the same DFT with Mo₃Ga ending in Mo₂Ga, Mo at 1.2 Å, Mo₂Ga at 2.5 Å, which ranks 0.40 J/m² behind: electron barrier 0.60 eV, hole barrier 0.96 eV, dipole −0.35 eV and work of separation 2.39 J/m², with a bare work function of 4.72 eV for Mo₃Ga and Mo–S nearest across (its joined cell's furthest atom, of S, moved 0.30 Å)"], "bonding": "shortest distance across 2.26 Å (Mo–S, the film's atom first); contacts within 1.17 times their covalent radii and 0.7 Å of both atoms' shortest: Mo–S 10.2 per nm² at 2.26–2.89 Å, Ga–Pt 2.0 per nm² at 2.67 Å, Mo–Pt 14.3 per nm² at 2.73–2.96 Å", "structure": {"cell_A": [[6.953, 0.0, 0.0], [0.0, 7.04, 0.0], [0.0, 0.0, 48.0]], "symbols": "S Pt Pt S S Pt Pt S S Pt Pt S S Pt Pt S S Pt Pt S S Pt Pt S S Pt Pt S S Pt Pt S S Pt Pt S S Pt Pt S S Pt Pt S S Pt Pt S S Pt Pt S S Pt Pt S S Pt Pt S S Pt Pt S Mo Mo Ga Mo Mo Mo Ga Mo Mo Mo Ga Mo Mo Mo Ga Mo Mo Mo Ga Mo Mo Mo Ga Mo Mo Mo Ga Mo Mo Mo Ga Mo Mo Mo Ga Mo Mo Mo Ga Mo", "substrate_atoms": 64, "positions_from_the_learned_potential_A": [[6.95, 3.45, 6.67], [1.74, 2.14, 7.47], [0.0, 5.55, 7.48], [0.0, 0.76, 8.13], [0.0, 5.12, 9.69], [1.74, 3.78, 10.4], [0.0, 0.27, 10.4], [0.0, 2.45, 11.16], [0.0, 6.83, 12.67], [1.74, 5.5, 13.42], [0.0, 1.98, 13.42], [0.0, 4.16, 14.18], [0.0, 1.5, 15.69], [1.74, 0.17, 16.45], [0.0, 3.69, 16.45], [0.0, 5.88, 17.2], [0.0, 3.22, 18.71], [1.74, 1.89, 19.47], [0.0, 5.41, 19.47], [0.0, 0.56, 20.22], [0.0, 4.94, 21.74], [1.74, 3.61, 22.49], [0.0, 0.09, 22.49], [0.0, 2.28, 23.25], [6.94, 6.61, 24.75], [1.74, 5.32, 25.57], [6.9, 1.76, 25.49], [6.95, 3.94, 26.33], [6.9, 1.05, 27.68], [1.77, 6.78, 28.13], [0.36, 3.07, 28.62], [0.56, 5.19, 29.26], [3.48, 3.45, 6.67], [5.21, 2.14, 7.47], [3.48, 5.55, 7.48], [3.48, 0.76, 8.13], [3.48, 5.12, 9.69], [5.22, 3.78, 10.4], [3.48, 0.27, 10.4], [3.48, 2.45, 11.16], [3.48, 6.83, 12.67], [5.21, 5.5, 13.42], [3.48, 1.98, 13.42], [3.48, 4.16, 14.18], [3.48, 1.5, 15.69], [5.21, 0.17, 16.45], [3.48, 3.69, 16.45], [3.48, 5.88, 17.2], [3.48, 3.22, 18.71], [5.21, 1.89, 19.47], [3.48, 5.41, 19.47], [3.48, 0.56, 20.22], [3.48, 4.94, 21.74], [5.21, 3.61, 22.49], [3.48, 0.09, 22.49], [3.48, 2.28, 23.25], [3.48, 6.65, 24.77], [5.21, 5.33, 25.61], [3.47, 1.84, 25.49], [3.48, 4.0, 26.34], [3.43, 1.32, 27.7], [5.08, 6.99, 28.56], [3.31, 3.41, 28.68], [3.43, 5.63, 29.3], [6.48, 2.23, 40.98], [4.73, 0.47, 40.98], [0.39, 6.63, 41.33], [2.13, 1.35, 40.12], [6.48, 0.46, 38.79], [1.25, 5.76, 38.79], [0.39, 3.12, 38.69], [2.12, 1.35, 37.58], [6.47, 2.23, 36.33], [4.73, 0.47, 36.33], [0.39, 6.63, 36.33], [2.12, 1.36, 35.13], [6.47, 0.49, 33.9], [1.26, 5.75, 33.92], [0.4, 3.12, 33.83], [2.17, 1.36, 32.63], [6.5, 2.2, 31.41], [4.76, 0.44, 31.45], [0.39, 6.67, 31.52], [1.97, 1.49, 30.22], [3.01, 5.75, 40.98], [1.25, 3.99, 40.98], [3.86, 3.11, 41.33], [5.6, 4.87, 40.12], [3.0, 3.98, 38.79], [4.73, 2.24, 38.79], [3.86, 6.64, 38.69], [5.6, 4.87, 37.58], [2.99, 5.75, 36.33], [1.25, 3.99, 36.33], [3.86, 3.11, 36.33], [5.61, 4.86, 35.11], [3.0, 4.0, 33.86], [4.74, 2.24, 33.86], [3.89, 6.65, 33.93], [5.59, 4.87, 32.6], [3.0, 5.78, 31.6], [1.21, 4.04, 31.3], [3.86, 3.04, 31.36], [5.49, 4.78, 30.14]], "relaxed_positions_A": [[6.95, 3.45, 6.67], [1.74, 2.14, 7.47], [0.0, 5.55, 7.48], [0.0, 0.76, 8.13], [0.0, 5.12, 9.69], [1.74, 3.78, 10.4], [0.0, 0.27, 10.4], [0.0, 2.45, 11.16], [0.0, 6.83, 12.67], [1.74, 5.5, 13.42], [0.0, 1.98, 13.42], [0.0, 4.16, 14.18], [0.0, 1.5, 15.69], [1.74, 0.17, 16.45], [0.0, 3.69, 16.45], [0.0, 5.88, 17.2], [0.0, 3.22, 18.71], [1.74, 1.89, 19.47], [0.0, 5.41, 19.47], [0.0, 0.56, 20.22], [0.0, 4.94, 21.74], [1.74, 3.61, 22.49], [0.0, 0.09, 22.49], [0.0, 2.28, 23.25], [6.93, 6.61, 24.74], [1.73, 5.3, 25.53], [6.92, 1.76, 25.51], [6.94, 3.94, 26.34], [6.9, 1.04, 27.7], [1.76, 6.71, 28.11], [0.35, 3.0, 28.75], [0.57, 5.15, 29.31], [3.48, 3.45, 6.67], [5.21, 2.14, 7.47], [3.48, 5.55, 7.48], [3.48, 0.76, 8.13], [3.48, 5.12, 9.69], [5.22, 3.78, 10.4], [3.48, 0.27, 10.4], [3.48, 2.45, 11.16], [3.48, 6.83, 12.67], [5.21, 5.5, 13.42], [3.48, 1.98, 13.42], [3.48, 4.16, 14.18], [3.48, 1.5, 15.69], [5.21, 0.17, 16.45], [3.48, 3.69, 16.45], [3.48, 5.88, 17.2], [3.48, 3.22, 18.71], [5.21, 1.89, 19.47], [3.48, 5.41, 19.47], [3.48, 0.56, 20.22], [3.48, 4.94, 21.74], [5.21, 3.61, 22.49], [3.48, 0.09, 22.49], [3.48, 2.28, 23.25], [3.48, 6.65, 24.77], [5.21, 5.29, 25.54], [3.46, 1.83, 25.51], [3.48, 3.99, 26.35], [3.38, 1.31, 27.72], [5.09, 7.0, 28.6], [3.3, 3.35, 28.81], [3.43, 5.63, 29.31], [6.49, 2.21, 41.04], [4.74, 0.45, 41.04], [0.4, 6.61, 41.39], [2.14, 1.33, 40.18], [6.49, 0.44, 38.85], [1.26, 5.74, 38.85], [0.4, 3.09, 38.75], [2.14, 1.33, 37.64], [6.48, 2.21, 36.39], [4.74, 0.45, 36.39], [0.4, 6.61, 36.39], [2.12, 1.33, 35.17], [6.48, 0.47, 33.95], [1.26, 5.73, 33.94], [0.4, 3.11, 33.9], [2.15, 1.35, 32.68], [6.53, 2.18, 31.48], [4.74, 0.42, 31.5], [0.36, 6.65, 31.55], [2.05, 1.37, 30.28], [3.02, 5.73, 41.04], [1.26, 3.97, 41.04], [3.88, 3.09, 41.39], [5.62, 4.85, 40.18], [3.01, 3.96, 38.85], [4.74, 2.22, 38.85], [3.88, 6.61, 38.75], [5.61, 4.85, 37.64], [3.01, 5.73, 36.39], [1.27, 3.97, 36.39], [3.87, 3.09, 36.39], [5.61, 4.85, 35.16], [3.01, 3.96, 33.92], [4.74, 2.22, 33.91], [3.89, 6.62, 33.98], [5.57, 4.82, 32.65], [2.98, 5.81, 31.62], [1.2, 3.97, 31.33], [3.87, 3.01, 31.4], [5.47, 4.83, 30.2]], "largest_force_eV_per_A": 0.021}, "run_times": ["structure search with the learned potential PET-MAD and D3 (104 atoms): 246 s on 16 vCPUs (AMD EPYC).", "r²SCAN+rVV10 potentials and edges of a bulk crystal in our DFT code (4 atoms): 8 s on 16 vCPUs (Intel Xeon).", "HSE06 band edges of a bulk crystal in our DFT code (4 atoms): 8 s on 16 vCPUs (Intel Xeon).", "r²SCAN+rVV10 relaxation of a slab in our DFT code, 5 runs (40 to 104 atoms): 48 to 550 s each on 16 vCPUs (AMD EPYC, Intel Xeon).", "r²SCAN+rVV10 single point of a slab in our DFT code, 2 runs (104 atoms): 397 to 546 s each on 60 vCPUs (Intel Xeon).", "r²SCAN+rVV10 single point of a slab in our DFT code, 3 runs (40 to 64 atoms): 61 to 150 s each on 16 vCPUs (AMD EPYC, Intel Xeon)."]}